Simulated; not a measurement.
{"series": "Thermal ALD on Co(0001) with HCHO", "what_changes": "the metal's precursor", "about": "These values are gathered from the members' own records, and the series may have further members that aren't given here. A pair of members is compared in the methods that have both. The methods disagree on it if two put it in opposite orders, each by more than any stated margin, and it's otherwise too close to tell if one is within that margin. Signs are counted likewise. A percentage is null where the mean size is within the margin. Agreement between methods doesn't show that they're right.", "quantities": [{"quantity": "the lowest temperature at which the film grows, limited or not, in K", "methods_and_checks": ["Our own mean-field simulations of thermal ALD on one face of the film, every 25 °C from 50 to 650 °C, with rate constants from plane-wave DFT: rev-vdW-DF2's structures and vibrations, and each functional's single points. Doses are 10 Pa of the precursor for 2 s and 100 Pa of each co-reactant for 10 s. optB88-vdW is close kin to rev-vdW-DF2, and RPBE has no dispersion, which can give a molecule a false barrier to landing. The model has only the film's own surface and buries free carbon only where a quantity says so, so it can miss the decomposition that ends a real window. It assumes that by-products never return, so that an uphill cycle can run, that a dose of Si or B limits itself, and that just one layer of a compound film can react in a cycle, and mixes freely. It also assumes that H and a co-reactant's own species don't crowd the precursor's, though in DFT's layers they do. Many windows rest on that, so a note gives rev-vdW-DF2's value with shared crowding where it differs. Each cycle has its own list of steps, whose choice can change a carbon-bearing precursor's growth hundreds of times, and decide whether there is any. A full layer can jam, since a step's products need their whole size in it, which can give a false lack of growth. Growth can be very sensitive to those sizes: making one residue 7% smaller cut one cycle's a hundredfold, and giving fragments that differ only in H their own sizes, in place of one, moved some onsets by over 200 K, in several functionals alike. Growth counts as the film's where it's near its composition, the precursor doesn't go on depositing with its residues, and no one foreign solid stays favoured, with over one atom a nm² of its foreign elements on the face, through all the doses (in unlimited growth, the precursor's) of the last cycle, or of most of the last ones where they swing. One usually is after some dose, so a real film may be impure. Growth doesn't count as self-limited where a longer dose of the precursor, or of a co-reactant with Al or Zn, was found to raise the deposit steeply, to several layers. All four functionals put every checked deposition from a halide, a carbonyl or RuO4 too far uphill, by about half of its enthalpy's mean size, so a lack of growth, or etching, may be false even where they agree. This model missed our pass mark against published processes (70% of each outcome right, and temperatures within 50 K, better than guessing their median and 75% in order). So did an earlier version, whose cases guided its changes. It ran at its own doses, on flat faces, and is fitted to no case, but wasn't built blind to any. Growth counted, self-limited or not, at any temperature that the paper tried, unless one foreign solid stayed favoured. The figures are rev-vdW-DF2's. Its new cases are too few for a pass. Of 6 processes that grew the metal, it grew it in 3, but all of those are just old cases with one more dose. In 6 that grew an oxide or a nitride, it grew no metal, but nothing else either. For 7 precursors, its temperatures of decomposition were a mean 219 K from the published ones (42% of the absolute temperature; +162 K with its sign), or 120 K (23%; +40 K) if their carbon can become graphite, against 85 K for guessing their median. Many of the published ones are only upper bounds, and one is disputed. On the old cases, which are no test of the changes, it grew the metal in 19 of the 24 that did (RPBE in 4, and rev-vdW-DF2 in 2 if every adsorbate crowds every other), and wrongly in 3 of the 11 that didn't. It was off by 78 K (16%; +58 K) in 18 lowest reported temperatures of growth, against 47 K for guessing, and by 267 K (50%; +255 K) in 8 of decomposition, or 126 K (24%; +37 K) with graphite, against 86 K. Temperatures outside 50 to 650 °C count as those ends, and without graphite 9 of the 15 precursors didn't decompose below 650 °C. Most of the processes that grew the metal burn the ligands of Ru, Rh or Ir, and none confirms the model's growth from a chloride, or of a silicide or an aluminide. The model also missed our pass mark on published processes for Co, Cu, Ni, Pt, W and four nitrides, with no silicide or aluminide among them. They were listed beforehand, but the model was then changed after runs on closely related cycles, and a few weren't calculated. In rev-vdW-DF2 it grew the metal in 13 of 15 that did (7 if every adsorbate crowds every other, and 4 in RPBE), though two of those were only a Cu precursor's own decomposition. The count stayed at 13 until more of nitrogen's steps were added, which made it 14, but that came after these results had been seen, so the gain is no test. It grew the metal in just 2 of 12 more that had been set aside as poorer tests. It grew a conducting nitride in 2 of 10 that did, and only from 450 °C. Of 28 that gave an oxide, another nitride or nothing, it wrongly grew the conductor in 11 (4 with that crowding), and nothing in 14. With O₂ or O₃ as the only co-reactant, all 12 processes of Co, Cu, Ni and W really gave oxides, but it gave the metal in 7. It was off by a mean 122 K (23% of the absolute temperature; +89 K with its sign) in 11 lowest reported temperatures of growth, most of all on the nitrides, against 79 K for guessing their median. In 11 temperatures of decomposition, many only bounds and none on Cu or Ni, it was off by 264 K (51%; +264 K), or 135 K (26%; +84 K) with graphite, against 66 K. Those figures count as 650 °C the 2 that didn't grow below that, and the 7 that didn't decompose (1 with graphite)."], "members": [{"member": "Co(CH2CHCH2)(CO)3", "note": "None up to 923 K in rev-vdW-DF2, r²SCAN+rVV10 and optB88-vdW. How much of it would form wasn't calculated. With no Hubbard U, rev-vdW-DF2 forms CoO from its elements with a static energy of -1.58 eV, 32% less in size than r²SCAN+rVV10's -2.33, so it may miss an oxide. The precursor's carbon has no sink in the model's main runs, so any that stays shuts the face, and limits the growth by assumption. A lack of deposition by the precursor alone, or a window's upper end, is therefore no sign that it's stable. In the other limit, if its carbon can also become graphite with no barrier, which may be too easy, the precursor alone first goes on depositing at 100 °C in rev-vdW-DF2. Only bare C atoms and chains become graphite, so any other fragments can jam the face, and delay that by over 100 K. Near or below the simulated amounts of C*, DFT's layers rebuild the face or react, so their saturation is unsure, and a real face may go on reacting.", "RPBE": 623.0}, {"member": "Co(CO)3(NO)", "note": "None up to 923 K in r²SCAN+rVV10 and optB88-vdW. In optB88-vdW it may lie at a temperature above 673 K whose equations couldn't be integrated. With shared crowding, 923 K. How much of it would form wasn't calculated. With no Hubbard U, rev-vdW-DF2 forms CoO from its elements with a static energy of -1.58 eV, 32% less in size than r²SCAN+rVV10's -2.33, so it may miss an oxide. At 275 to 375 °C in RPBE the deposit rises in step with the precursor's dose, though the precursor alone deposits almost nothing. That run has only the shared steps, and may crowd the precursor's own O, N or Si differently, so either result may be false. The precursor's carbon has no sink in the model's main runs, so any that stays shuts the face, and limits the growth by assumption. A lack of deposition by the precursor alone, or a window's upper end, is therefore no sign that it's stable. In the other limit, if its carbon can also become graphite with no barrier, which may be too easy, the precursor alone first goes on depositing at 225 °C in rev-vdW-DF2. Only bare C atoms and chains become graphite, so any other fragments can jam the face, and delay that by over 100 K. Near or below the simulated amounts of C*, DFT's layers rebuild the face or react, so their saturation is unsure, and a real face may go on reacting.", "rev-vdW-DF2": 898.0, "RPBE": 523.0}, {"member": "Co(EtCp)2", "note": "None up to 923 K in rev-vdW-DF2, r²SCAN+rVV10, optB88-vdW and RPBE. How much of it would form wasn't calculated. With no Hubbard U, rev-vdW-DF2 forms CoO from its elements with a static energy of -1.58 eV, 32% less in size than r²SCAN+rVV10's -2.33, so it may miss an oxide. The precursor's carbon has no sink in the model's main runs, so any that stays shuts the face, and limits the growth by assumption. A lack of deposition by the precursor alone, or a window's upper end, is therefore no sign that it's stable. In the other limit, if its carbon can also become graphite with no barrier, which may be too easy, the precursor alone first goes on depositing at 200 °C in rev-vdW-DF2. Only bare C atoms and chains become graphite, so any other fragments can jam the face, and delay that by over 100 K. Near or below the simulated amounts of C*, DFT's layers rebuild the face or react, so their saturation is unsure, and a real face may go on reacting."}, {"member": "Co(Me-amd)2", "note": "None up to 923 K in rev-vdW-DF2, r²SCAN+rVV10, optB88-vdW and RPBE. The cycles already deposit from 648 K in rev-vdW-DF2 (solid C), 723 K in r²SCAN+rVV10 (solid C) and 623 K in optB88-vdW (solid C), and only the favouring of that solid keeps this from counting. How much of it would form wasn't calculated. With no Hubbard U, rev-vdW-DF2 forms CoO from its elements with a static energy of -1.58 eV, 32% less in size than r²SCAN+rVV10's -2.33, so it may miss an oxide. The precursor's carbon has no sink in the model's main runs, so any that stays shuts the face, and limits the growth by assumption. A lack of deposition by the precursor alone, or a window's upper end, is therefore no sign that it's stable. In the other limit, if its carbon can also become graphite with no barrier, which may be too easy, the precursor alone first goes on depositing at 250 °C in rev-vdW-DF2. Only bare C atoms and chains become graphite, so any other fragments can jam the face, and delay that by over 100 K. Each functional takes free Co(Me-amd)2 at its own lowest spin, with 1 unpaired electron in rev-vdW-DF2, but 3 in r²SCAN+rVV10. On the face they all began from rev-vdW-DF2's spin, so one that favours another may bind it too weakly, by up to several tenths of an eV. Near or below the simulated amounts of C*, DFT's layers rebuild the face or react, so their saturation is unsure, and a real face may go on reacting."}, {"member": "Co(acac)2", "note": "None up to 923 K in rev-vdW-DF2, r²SCAN+rVV10, optB88-vdW and RPBE. The cycles already deposit from 673 K in rev-vdW-DF2 (solid C) and 448 K in optB88-vdW (solid C), and only the favouring of that solid keeps this from counting. How much of it would form wasn't calculated. With no Hubbard U, rev-vdW-DF2 forms CoO from its elements with a static energy of -1.58 eV, 32% less in size than r²SCAN+rVV10's -2.33, so it may miss an oxide. The precursor's carbon has no sink in the model's main runs, so any that stays shuts the face, and limits the growth by assumption. A lack of deposition by the precursor alone, or a window's upper end, is therefore no sign that it's stable. In the other limit, if its carbon can also become graphite with no barrier, which may be too easy, the precursor alone first goes on depositing at 150 °C in rev-vdW-DF2. Only bare C atoms and chains become graphite, so any other fragments can jam the face, and delay that by over 100 K. Each functional takes free Co(acac)2 at its own lowest spin, with 1 unpaired electron in rev-vdW-DF2, but 3 in r²SCAN+rVV10. On the face they all began from rev-vdW-DF2's spin, so one that favours another may bind it too weakly, by up to several tenths of an eV. Near or below the simulated amounts of C*, DFT's layers rebuild the face or react, so their saturation is unsure, and a real face may go on reacting."}, {"member": "Co(acac)3", "note": "None up to 923 K in rev-vdW-DF2, r²SCAN+rVV10, optB88-vdW and RPBE. The cycles already deposit from 698 K in rev-vdW-DF2 (solid C) and 698 K in optB88-vdW (solid C), and only the favouring of that solid keeps this from counting. How much of it would form wasn't calculated. With no Hubbard U, rev-vdW-DF2 forms CoO from its elements with a static energy of -1.58 eV, 32% less in size than r²SCAN+rVV10's -2.33, so it may miss an oxide. As the precursor lands, a ligand already lets go of much of its hold on the metal, so its binding includes that, and its first barriers aren't those of the whole molecule. Whether a search finds such a form is partly chance, and can make similar precursors' binding differ by over 2 eV. The precursor's carbon has no sink in the model's main runs, so any that stays shuts the face, and limits the growth by assumption. A lack of deposition by the precursor alone, or a window's upper end, is therefore no sign that it's stable. In the other limit, if its carbon can also become graphite with no barrier, which may be too easy, the precursor alone first goes on depositing at 175 °C in rev-vdW-DF2. Only bare C atoms and chains become graphite, so any other fragments can jam the face, and delay that by over 100 K. Near or below the simulated amounts of C*, DFT's layers rebuild the face or react, so their saturation is unsure, and a real face may go on reacting."}, {"member": "Co(iPr-amd)2", "note": "None up to 923 K in rev-vdW-DF2, r²SCAN+rVV10, optB88-vdW and RPBE. The cycles already deposit from 698 K in rev-vdW-DF2 (solid C), 873 K in r²SCAN+rVV10 (solid C) and 698 K in optB88-vdW (solid C), and only the favouring of that solid keeps this from counting. How much of it would form wasn't calculated. With no Hubbard U, rev-vdW-DF2 forms CoO from its elements with a static energy of -1.58 eV, 32% less in size than r²SCAN+rVV10's -2.33, so it may miss an oxide. As the precursor lands, a ligand already lets go of much of its hold on the metal, so its binding includes that, and its first barriers aren't those of the whole molecule. Whether a search finds such a form is partly chance, and can make similar precursors' binding differ by over 2 eV. The precursor's carbon has no sink in the model's main runs, so any that stays shuts the face, and limits the growth by assumption. A lack of deposition by the precursor alone, or a window's upper end, is therefore no sign that it's stable. In the other limit, if its carbon can also become graphite with no barrier, which may be too easy, the precursor alone first goes on depositing at 375 °C in rev-vdW-DF2. Only bare C atoms and chains become graphite, so any other fragments can jam the face, and delay that by over 100 K. Each functional takes free Co(iPr-amd)2 at its own lowest spin, with 1 unpaired electron in rev-vdW-DF2, but 3 in r²SCAN+rVV10 and 3 in RPBE. On the face they all began from rev-vdW-DF2's spin, so one that favours another may bind it too weakly, by up to several tenths of an eV. Near or below the simulated amounts of C*, DFT's layers rebuild the face or react, so their saturation is unsure, and a real face may go on reacting."}, {"member": "Co(tmeda)Cl2", "note": "None up to 923 K in rev-vdW-DF2, r²SCAN+rVV10, optB88-vdW and RPBE. The cycles already deposit from 623 K in rev-vdW-DF2 (solid C), 723 K in r²SCAN+rVV10 (solid C) and 673 K in optB88-vdW (solid C), and only the favouring of that solid keeps this from counting. How much of it would form wasn't calculated. With no Hubbard U, rev-vdW-DF2 forms CoO from its elements with a static energy of -1.58 eV, 32% less in size than r²SCAN+rVV10's -2.33, so it may miss an oxide. The precursor's carbon has no sink in the model's main runs, so any that stays shuts the face, and limits the growth by assumption. A lack of deposition by the precursor alone, or a window's upper end, is therefore no sign that it's stable. In the other limit, if its carbon can also become graphite with no barrier, which may be too easy, the precursor alone still stops up to 650 °C in rev-vdW-DF2. Other residues, or fragments that don't reach bare C, can still shut the face, so that is no sign of stability either. Near or below the simulated amounts of C*, DFT's layers rebuild the face or react, so their saturation is unsure, and a real face may go on reacting."}, {"member": "Co2(CO)8", "note": "None up to 923 K in rev-vdW-DF2, r²SCAN+rVV10 and optB88-vdW. The cycles already deposit from 323 K in rev-vdW-DF2 (solid C), 323 K in r²SCAN+rVV10 (solid C), 323 K in optB88-vdW (solid C) and 323 K in RPBE (solid C), and only the favouring of that solid keeps this from counting. How much of it would form wasn't calculated. With no Hubbard U, rev-vdW-DF2 forms CoO from its elements with a static energy of -1.58 eV, 32% less in size than r²SCAN+rVV10's -2.33, so it may miss an oxide. The precursor's carbon has no sink in the model's main runs, so any that stays shuts the face, and limits the growth by assumption. A lack of deposition by the precursor alone, or a window's upper end, is therefore no sign that it's stable. In the other limit, if its carbon can also become graphite with no barrier, which may be too easy, the precursor alone first goes on depositing at 50 °C in rev-vdW-DF2. Only bare C atoms and chains become graphite, so any other fragments can jam the face, and delay that by over 100 K. Near or below the simulated amounts of C*, DFT's layers rebuild the face or react, so their saturation is unsure, and a real face may go on reacting.", "RPBE": 598.0}, {"member": "CoCl2", "note": "None up to 923 K in RPBE. The cycles already deposit from 548 K in rev-vdW-DF2 (solid CoCl2), and only the favouring of that solid keeps this from counting. How much of it would form wasn't calculated. For this halide the functionals may err downhill. rev-vdW-DF2's enthalpy of 1/2 [CoCl2]2(g) → Co(s) + Cl2(g) at 25 °C is 0.99 eV, 40% under ωB97M-V's 1.66 (which uses the metal's measured sublimation), and optB88-vdW's is near it. So their growth, above all by the precursor alone, may be false or begin too cold. With no Hubbard U, rev-vdW-DF2 forms CoO from its elements with a static energy of -1.58 eV, 32% less in size than r²SCAN+rVV10's -2.33, so it may miss an oxide. In rev-vdW-DF2 CoCl2's dose is over 10,000 times its vapour pressure at 50 to 225 °C, so it would probably just condense there. The model doesn't let it, so any growth there may be false. Near or below the simulated amounts of C*, DFT's layers rebuild the face or react, so their saturation is unsure, and a real face may go on reacting.", "rev-vdW-DF2": 573.0, "r²SCAN+rVV10": 698.0, "optB88-vdW": 598.0}, {"member": "CoCp(CO)2", "note": "None up to 923 K in rev-vdW-DF2, r²SCAN+rVV10 and optB88-vdW. The cycles already deposit from 698 K in rev-vdW-DF2 (solid C), 448 K in r²SCAN+rVV10 (solid C), 698 K in optB88-vdW (solid C) and 598 K in RPBE (solid C), and only the favouring of that solid keeps this from counting. How much of it would form wasn't calculated. With no Hubbard U, rev-vdW-DF2 forms CoO from its elements with a static energy of -1.58 eV, 32% less in size than r²SCAN+rVV10's -2.33, so it may miss an oxide. The precursor's carbon has no sink in the model's main runs, so any that stays shuts the face, and limits the growth by assumption. A lack of deposition by the precursor alone, or a window's upper end, is therefore no sign that it's stable. In the other limit, if its carbon can also become graphite with no barrier, which may be too easy, the precursor alone first goes on depositing at 225 °C in rev-vdW-DF2. Only bare C atoms and chains become graphite, so any other fragments can jam the face, and delay that by over 100 K. Near or below the simulated amounts of C*, DFT's layers rebuild the face or react, so their saturation is unsure, and a real face may go on reacting.", "RPBE": 723.0}, {"member": "CoCp2", "note": "None up to 923 K in rev-vdW-DF2, r²SCAN+rVV10, optB88-vdW and RPBE. The cycles already deposit from 698 K in rev-vdW-DF2 (solid C), 748 K in r²SCAN+rVV10 (solid C) and 698 K in optB88-vdW (solid C), and only the favouring of that solid keeps this from counting. How much of it would form wasn't calculated. With no Hubbard U, rev-vdW-DF2 forms CoO from its elements with a static energy of -1.58 eV, 32% less in size than r²SCAN+rVV10's -2.33, so it may miss an oxide. The precursor's carbon has no sink in the model's main runs, so any that stays shuts the face, and limits the growth by assumption. A lack of deposition by the precursor alone, or a window's upper end, is therefore no sign that it's stable. In the other limit, if its carbon can also become graphite with no barrier, which may be too easy, the precursor alone first goes on depositing at 200 °C in rev-vdW-DF2. Only bare C atoms and chains become graphite, so any other fragments can jam the face, and delay that by over 100 K. Near or below the simulated amounts of C*, DFT's layers rebuild the face or react, so their saturation is unsure, and a real face may go on reacting."}, {"member": "CoH(PF3)4", "note": "None up to 923 K in rev-vdW-DF2, r²SCAN+rVV10, optB88-vdW and RPBE. The cycles already deposit from 698 K in r²SCAN+rVV10 (solid C), and only the favouring of that solid keeps this from counting. How much of it would form wasn't calculated. With no Hubbard U, rev-vdW-DF2 forms CoO from its elements with a static energy of -1.58 eV, 32% less in size than r²SCAN+rVV10's -2.33, so it may miss an oxide. Growth counts as self-limited at 600 to 650 °C in r²SCAN+rVV10, though it's unlimited at a lower temperature. Only thresholds tell the two apart, so it may still rise in step with the dose. Near or below the simulated amounts of C*, DFT's layers rebuild the face or react, so their saturation is unsure, and a real face may go on reacting."}]}, {"quantity": "the lowest temperature at which the precursor by itself goes on depositing its metal, or a carbide, nitride, oxide or phosphide of it, in K", "methods_and_checks": ["Our own mean-field simulations of thermal ALD on one face of the film, every 25 °C from 50 to 650 °C, with rate constants from plane-wave DFT: rev-vdW-DF2's structures and vibrations, and each functional's single points. Doses are 10 Pa of the precursor for 2 s and 100 Pa of each co-reactant for 10 s. optB88-vdW is close kin to rev-vdW-DF2, and RPBE has no dispersion, which can give a molecule a false barrier to landing. The model has only the film's own surface and buries free carbon only where a quantity says so, so it can miss the decomposition that ends a real window. It assumes that by-products never return, so that an uphill cycle can run, that a dose of Si or B limits itself, and that just one layer of a compound film can react in a cycle, and mixes freely. It also assumes that H and a co-reactant's own species don't crowd the precursor's, though in DFT's layers they do. Many windows rest on that, so a note gives rev-vdW-DF2's value with shared crowding where it differs. Each cycle has its own list of steps, whose choice can change a carbon-bearing precursor's growth hundreds of times, and decide whether there is any. A full layer can jam, since a step's products need their whole size in it, which can give a false lack of growth. Growth can be very sensitive to those sizes: making one residue 7% smaller cut one cycle's a hundredfold, and giving fragments that differ only in H their own sizes, in place of one, moved some onsets by over 200 K, in several functionals alike. Growth counts as the film's where it's near its composition, the precursor doesn't go on depositing with its residues, and no one foreign solid stays favoured, with over one atom a nm² of its foreign elements on the face, through all the doses (in unlimited growth, the precursor's) of the last cycle, or of most of the last ones where they swing. One usually is after some dose, so a real film may be impure. Growth doesn't count as self-limited where a longer dose of the precursor, or of a co-reactant with Al or Zn, was found to raise the deposit steeply, to several layers. All four functionals put every checked deposition from a halide, a carbonyl or RuO4 too far uphill, by about half of its enthalpy's mean size, so a lack of growth, or etching, may be false even where they agree. This model missed our pass mark against published processes (70% of each outcome right, and temperatures within 50 K, better than guessing their median and 75% in order). So did an earlier version, whose cases guided its changes. It ran at its own doses, on flat faces, and is fitted to no case, but wasn't built blind to any. Growth counted, self-limited or not, at any temperature that the paper tried, unless one foreign solid stayed favoured. The figures are rev-vdW-DF2's. Its new cases are too few for a pass. Of 6 processes that grew the metal, it grew it in 3, but all of those are just old cases with one more dose. In 6 that grew an oxide or a nitride, it grew no metal, but nothing else either. For 7 precursors, its temperatures of decomposition were a mean 219 K from the published ones (42% of the absolute temperature; +162 K with its sign), or 120 K (23%; +40 K) if their carbon can become graphite, against 85 K for guessing their median. Many of the published ones are only upper bounds, and one is disputed. On the old cases, which are no test of the changes, it grew the metal in 19 of the 24 that did (RPBE in 4, and rev-vdW-DF2 in 2 if every adsorbate crowds every other), and wrongly in 3 of the 11 that didn't. It was off by 78 K (16%; +58 K) in 18 lowest reported temperatures of growth, against 47 K for guessing, and by 267 K (50%; +255 K) in 8 of decomposition, or 126 K (24%; +37 K) with graphite, against 86 K. Temperatures outside 50 to 650 °C count as those ends, and without graphite 9 of the 15 precursors didn't decompose below 650 °C. Most of the processes that grew the metal burn the ligands of Ru, Rh or Ir, and none confirms the model's growth from a chloride, or of a silicide or an aluminide. The model also missed our pass mark on published processes for Co, Cu, Ni, Pt, W and four nitrides, with no silicide or aluminide among them. They were listed beforehand, but the model was then changed after runs on closely related cycles, and a few weren't calculated. In rev-vdW-DF2 it grew the metal in 13 of 15 that did (7 if every adsorbate crowds every other, and 4 in RPBE), though two of those were only a Cu precursor's own decomposition. The count stayed at 13 until more of nitrogen's steps were added, which made it 14, but that came after these results had been seen, so the gain is no test. It grew the metal in just 2 of 12 more that had been set aside as poorer tests. It grew a conducting nitride in 2 of 10 that did, and only from 450 °C. Of 28 that gave an oxide, another nitride or nothing, it wrongly grew the conductor in 11 (4 with that crowding), and nothing in 14. With O₂ or O₃ as the only co-reactant, all 12 processes of Co, Cu, Ni and W really gave oxides, but it gave the metal in 7. It was off by a mean 122 K (23% of the absolute temperature; +89 K with its sign) in 11 lowest reported temperatures of growth, most of all on the nitrides, against 79 K for guessing their median. In 11 temperatures of decomposition, many only bounds and none on Cu or Ni, it was off by 264 K (51%; +264 K), or 135 K (26%; +84 K) with graphite, against 66 K. Those figures count as 650 °C the 2 that didn't grow below that, and the 7 that didn't decompose (1 with graphite)."], "members": [{"member": "Co(CH2CHCH2)(CO)3", "note": "No temperature can be given in rev-vdW-DF2, optB88-vdW and RPBE. With shared crowding, 748 K. With no Hubbard U, rev-vdW-DF2 forms CoO from its elements with a static energy of -1.58 eV, 32% less in size than r²SCAN+rVV10's -2.33, so it may miss an oxide. The precursor's carbon has no sink in the model's main runs, so any that stays shuts the face, and limits the growth by assumption. A lack of deposition by the precursor alone, or a window's upper end, is therefore no sign that it's stable. In the other limit, if its carbon can also become graphite with no barrier, which may be too easy, the precursor alone first goes on depositing at 100 °C in rev-vdW-DF2. Only bare C atoms and chains become graphite, so any other fragments can jam the face, and delay that by over 100 K. Near or below the simulated amounts of C*, DFT's layers rebuild the face or react, so their saturation is unsure, and a real face may go on reacting."}, {"member": "Co(CO)3(NO)", "note": "No temperature can be given in RPBE. With no Hubbard U, rev-vdW-DF2 forms CoO from its elements with a static energy of -1.58 eV, 32% less in size than r²SCAN+rVV10's -2.33, so it may miss an oxide. At 275 to 375 °C in RPBE the deposit rises in step with the precursor's dose, though the precursor alone deposits almost nothing. That run has only the shared steps, and may crowd the precursor's own O, N or Si differently, so either result may be false. The precursor's carbon has no sink in the model's main runs, so any that stays shuts the face, and limits the growth by assumption. A lack of deposition by the precursor alone, or a window's upper end, is therefore no sign that it's stable. In the other limit, if its carbon can also become graphite with no barrier, which may be too easy, the precursor alone first goes on depositing at 225 °C in rev-vdW-DF2. Only bare C atoms and chains become graphite, so any other fragments can jam the face, and delay that by over 100 K. Near or below the simulated amounts of C*, DFT's layers rebuild the face or react, so their saturation is unsure, and a real face may go on reacting.", "rev-vdW-DF2": 498.0, "r²SCAN+rVV10": 448.0, "optB88-vdW": 498.0}, {"member": "Co(EtCp)2", "note": "No temperature can be given in rev-vdW-DF2, r²SCAN+rVV10, optB88-vdW and RPBE. The precursor's carbon has no sink in the model's main runs, so any that stays shuts the face, and limits the growth by assumption. A lack of deposition by the precursor alone, or a window's upper end, is therefore no sign that it's stable. In the other limit, if its carbon can also become graphite with no barrier, which may be too easy, the precursor alone first goes on depositing at 200 °C in rev-vdW-DF2. Only bare C atoms and chains become graphite, so any other fragments can jam the face, and delay that by over 100 K. Near or below the simulated amounts of C*, DFT's layers rebuild the face or react, so their saturation is unsure, and a real face may go on reacting."}, {"member": "Co(Me-amd)2", "note": "No temperature can be given in rev-vdW-DF2, r²SCAN+rVV10, optB88-vdW and RPBE. The precursor's carbon has no sink in the model's main runs, so any that stays shuts the face, and limits the growth by assumption. A lack of deposition by the precursor alone, or a window's upper end, is therefore no sign that it's stable. In the other limit, if its carbon can also become graphite with no barrier, which may be too easy, the precursor alone first goes on depositing at 250 °C in rev-vdW-DF2. Only bare C atoms and chains become graphite, so any other fragments can jam the face, and delay that by over 100 K. Each functional takes free Co(Me-amd)2 at its own lowest spin, with 1 unpaired electron in rev-vdW-DF2, but 3 in r²SCAN+rVV10. On the face they all began from rev-vdW-DF2's spin, so one that favours another may bind it too weakly, by up to several tenths of an eV. Near or below the simulated amounts of C*, DFT's layers rebuild the face or react, so their saturation is unsure, and a real face may go on reacting."}, {"member": "Co(acac)2", "note": "No temperature can be given in rev-vdW-DF2, r²SCAN+rVV10, optB88-vdW and RPBE. With no Hubbard U, rev-vdW-DF2 forms CoO from its elements with a static energy of -1.58 eV, 32% less in size than r²SCAN+rVV10's -2.33, so it may miss an oxide. The precursor's carbon has no sink in the model's main runs, so any that stays shuts the face, and limits the growth by assumption. A lack of deposition by the precursor alone, or a window's upper end, is therefore no sign that it's stable. In the other limit, if its carbon can also become graphite with no barrier, which may be too easy, the precursor alone first goes on depositing at 150 °C in rev-vdW-DF2. Only bare C atoms and chains become graphite, so any other fragments can jam the face, and delay that by over 100 K. Each functional takes free Co(acac)2 at its own lowest spin, with 1 unpaired electron in rev-vdW-DF2, but 3 in r²SCAN+rVV10. On the face they all began from rev-vdW-DF2's spin, so one that favours another may bind it too weakly, by up to several tenths of an eV. Near or below the simulated amounts of C*, DFT's layers rebuild the face or react, so their saturation is unsure, and a real face may go on reacting."}, {"member": "Co(acac)3", "note": "No temperature can be given in rev-vdW-DF2, r²SCAN+rVV10, optB88-vdW and RPBE. With no Hubbard U, rev-vdW-DF2 forms CoO from its elements with a static energy of -1.58 eV, 32% less in size than r²SCAN+rVV10's -2.33, so it may miss an oxide. As the precursor lands, a ligand already lets go of much of its hold on the metal, so its binding includes that, and its first barriers aren't those of the whole molecule. Whether a search finds such a form is partly chance, and can make similar precursors' binding differ by over 2 eV. The precursor's carbon has no sink in the model's main runs, so any that stays shuts the face, and limits the growth by assumption. A lack of deposition by the precursor alone, or a window's upper end, is therefore no sign that it's stable. In the other limit, if its carbon can also become graphite with no barrier, which may be too easy, the precursor alone first goes on depositing at 175 °C in rev-vdW-DF2. Only bare C atoms and chains become graphite, so any other fragments can jam the face, and delay that by over 100 K. Near or below the simulated amounts of C*, DFT's layers rebuild the face or react, so their saturation is unsure, and a real face may go on reacting."}, {"member": "Co(iPr-amd)2", "note": "No temperature can be given in rev-vdW-DF2, r²SCAN+rVV10, optB88-vdW and RPBE. As the precursor lands, a ligand already lets go of much of its hold on the metal, so its binding includes that, and its first barriers aren't those of the whole molecule. Whether a search finds such a form is partly chance, and can make similar precursors' binding differ by over 2 eV. The precursor's carbon has no sink in the model's main runs, so any that stays shuts the face, and limits the growth by assumption. A lack of deposition by the precursor alone, or a window's upper end, is therefore no sign that it's stable. In the other limit, if its carbon can also become graphite with no barrier, which may be too easy, the precursor alone first goes on depositing at 375 °C in rev-vdW-DF2. Only bare C atoms and chains become graphite, so any other fragments can jam the face, and delay that by over 100 K. Each functional takes free Co(iPr-amd)2 at its own lowest spin, with 1 unpaired electron in rev-vdW-DF2, but 3 in r²SCAN+rVV10 and 3 in RPBE. On the face they all began from rev-vdW-DF2's spin, so one that favours another may bind it too weakly, by up to several tenths of an eV. Near or below the simulated amounts of C*, DFT's layers rebuild the face or react, so their saturation is unsure, and a real face may go on reacting."}, {"member": "Co(tmeda)Cl2", "note": "No temperature can be given in rev-vdW-DF2, r²SCAN+rVV10, optB88-vdW and RPBE. The precursor's carbon has no sink in the model's main runs, so any that stays shuts the face, and limits the growth by assumption. A lack of deposition by the precursor alone, or a window's upper end, is therefore no sign that it's stable. In the other limit, if its carbon can also become graphite with no barrier, which may be too easy, the precursor alone still stops up to 650 °C in rev-vdW-DF2. Other residues, or fragments that don't reach bare C, can still shut the face, so that is no sign of stability either. Near or below the simulated amounts of C*, DFT's layers rebuild the face or react, so their saturation is unsure, and a real face may go on reacting."}, {"member": "Co2(CO)8", "note": "Perhaps lower in rev-vdW-DF2, r²SCAN+rVV10, optB88-vdW and RPBE. With no Hubbard U, rev-vdW-DF2 forms CoO from its elements with a static energy of -1.58 eV, 32% less in size than r²SCAN+rVV10's -2.33, so it may miss an oxide. The precursor's carbon has no sink in the model's main runs, so any that stays shuts the face, and limits the growth by assumption. A lack of deposition by the precursor alone, or a window's upper end, is therefore no sign that it's stable. In the other limit, if its carbon can also become graphite with no barrier, which may be too easy, the precursor alone first goes on depositing at 50 °C in rev-vdW-DF2. Only bare C atoms and chains become graphite, so any other fragments can jam the face, and delay that by over 100 K. Near or below the simulated amounts of C*, DFT's layers rebuild the face or react, so their saturation is unsure, and a real face may go on reacting.", "rev-vdW-DF2": 323.0, "r²SCAN+rVV10": 323.0, "optB88-vdW": 323.0, "RPBE": 323.0}, {"member": "CoCl2", "note": "None up to 923 K in r²SCAN+rVV10 and RPBE. For this halide the functionals may err downhill. rev-vdW-DF2's enthalpy of 1/2 [CoCl2]2(g) → Co(s) + Cl2(g) at 25 °C is 0.99 eV, 40% under ωB97M-V's 1.66 (which uses the metal's measured sublimation), and optB88-vdW's is near it. So their growth, above all by the precursor alone, may be false or begin too cold. In rev-vdW-DF2 CoCl2's dose is over 10,000 times its vapour pressure at 50 to 225 °C, so it would probably just condense there. The model doesn't let it, so any growth there may be false.", "rev-vdW-DF2": 573.0, "optB88-vdW": 623.0}, {"member": "CoCp(CO)2", "note": "No temperature can be given in rev-vdW-DF2, r²SCAN+rVV10, optB88-vdW and RPBE. With no Hubbard U, rev-vdW-DF2 forms CoO from its elements with a static energy of -1.58 eV, 32% less in size than r²SCAN+rVV10's -2.33, so it may miss an oxide. The precursor's carbon has no sink in the model's main runs, so any that stays shuts the face, and limits the growth by assumption. A lack of deposition by the precursor alone, or a window's upper end, is therefore no sign that it's stable. In the other limit, if its carbon can also become graphite with no barrier, which may be too easy, the precursor alone first goes on depositing at 225 °C in rev-vdW-DF2. Only bare C atoms and chains become graphite, so any other fragments can jam the face, and delay that by over 100 K. Near or below the simulated amounts of C*, DFT's layers rebuild the face or react, so their saturation is unsure, and a real face may go on reacting."}, {"member": "CoCp2", "note": "No temperature can be given in rev-vdW-DF2, r²SCAN+rVV10, optB88-vdW and RPBE. The precursor's carbon has no sink in the model's main runs, so any that stays shuts the face, and limits the growth by assumption. A lack of deposition by the precursor alone, or a window's upper end, is therefore no sign that it's stable. In the other limit, if its carbon can also become graphite with no barrier, which may be too easy, the precursor alone first goes on depositing at 200 °C in rev-vdW-DF2. Only bare C atoms and chains become graphite, so any other fragments can jam the face, and delay that by over 100 K. Near or below the simulated amounts of C*, DFT's layers rebuild the face or react, so their saturation is unsure, and a real face may go on reacting."}, {"member": "CoH(PF3)4", "note": "None up to 923 K in RPBE. Perhaps lower in optB88-vdW.", "rev-vdW-DF2": 348.0, "r²SCAN+rVV10": 573.0, "optB88-vdW": 323.0}]}, {"quantity": "the lowest temperature at which one dose of the precursor by itself leaves a C atom a nm² in broken ligands, in K", "methods_and_checks": ["Our own mean-field simulations of thermal ALD on one face of the film, every 25 °C from 50 to 650 °C, with rate constants from plane-wave DFT: rev-vdW-DF2's structures and vibrations, and each functional's single points. Doses are 10 Pa of the precursor for 2 s and 100 Pa of each co-reactant for 10 s. optB88-vdW is close kin to rev-vdW-DF2, and RPBE has no dispersion, which can give a molecule a false barrier to landing. The model has only the film's own surface and buries free carbon only where a quantity says so, so it can miss the decomposition that ends a real window. It assumes that by-products never return, so that an uphill cycle can run, that a dose of Si or B limits itself, and that just one layer of a compound film can react in a cycle, and mixes freely. It also assumes that H and a co-reactant's own species don't crowd the precursor's, though in DFT's layers they do. Many windows rest on that, so a note gives rev-vdW-DF2's value with shared crowding where it differs. Each cycle has its own list of steps, whose choice can change a carbon-bearing precursor's growth hundreds of times, and decide whether there is any. A full layer can jam, since a step's products need their whole size in it, which can give a false lack of growth. Growth can be very sensitive to those sizes: making one residue 7% smaller cut one cycle's a hundredfold, and giving fragments that differ only in H their own sizes, in place of one, moved some onsets by over 200 K, in several functionals alike. Growth counts as the film's where it's near its composition, the precursor doesn't go on depositing with its residues, and no one foreign solid stays favoured, with over one atom a nm² of its foreign elements on the face, through all the doses (in unlimited growth, the precursor's) of the last cycle, or of most of the last ones where they swing. One usually is after some dose, so a real film may be impure. Growth doesn't count as self-limited where a longer dose of the precursor, or of a co-reactant with Al or Zn, was found to raise the deposit steeply, to several layers. All four functionals put every checked deposition from a halide, a carbonyl or RuO4 too far uphill, by about half of its enthalpy's mean size, so a lack of growth, or etching, may be false even where they agree. This model missed our pass mark against published processes (70% of each outcome right, and temperatures within 50 K, better than guessing their median and 75% in order). So did an earlier version, whose cases guided its changes. It ran at its own doses, on flat faces, and is fitted to no case, but wasn't built blind to any. Growth counted, self-limited or not, at any temperature that the paper tried, unless one foreign solid stayed favoured. The figures are rev-vdW-DF2's. Its new cases are too few for a pass. Of 6 processes that grew the metal, it grew it in 3, but all of those are just old cases with one more dose. In 6 that grew an oxide or a nitride, it grew no metal, but nothing else either. For 7 precursors, its temperatures of decomposition were a mean 219 K from the published ones (42% of the absolute temperature; +162 K with its sign), or 120 K (23%; +40 K) if their carbon can become graphite, against 85 K for guessing their median. Many of the published ones are only upper bounds, and one is disputed. On the old cases, which are no test of the changes, it grew the metal in 19 of the 24 that did (RPBE in 4, and rev-vdW-DF2 in 2 if every adsorbate crowds every other), and wrongly in 3 of the 11 that didn't. It was off by 78 K (16%; +58 K) in 18 lowest reported temperatures of growth, against 47 K for guessing, and by 267 K (50%; +255 K) in 8 of decomposition, or 126 K (24%; +37 K) with graphite, against 86 K. Temperatures outside 50 to 650 °C count as those ends, and without graphite 9 of the 15 precursors didn't decompose below 650 °C. Most of the processes that grew the metal burn the ligands of Ru, Rh or Ir, and none confirms the model's growth from a chloride, or of a silicide or an aluminide. The model also missed our pass mark on published processes for Co, Cu, Ni, Pt, W and four nitrides, with no silicide or aluminide among them. They were listed beforehand, but the model was then changed after runs on closely related cycles, and a few weren't calculated. In rev-vdW-DF2 it grew the metal in 13 of 15 that did (7 if every adsorbate crowds every other, and 4 in RPBE), though two of those were only a Cu precursor's own decomposition. The count stayed at 13 until more of nitrogen's steps were added, which made it 14, but that came after these results had been seen, so the gain is no test. It grew the metal in just 2 of 12 more that had been set aside as poorer tests. It grew a conducting nitride in 2 of 10 that did, and only from 450 °C. Of 28 that gave an oxide, another nitride or nothing, it wrongly grew the conductor in 11 (4 with that crowding), and nothing in 14. With O₂ or O₃ as the only co-reactant, all 12 processes of Co, Cu, Ni and W really gave oxides, but it gave the metal in 7. It was off by a mean 122 K (23% of the absolute temperature; +89 K with its sign) in 11 lowest reported temperatures of growth, most of all on the nitrides, against 79 K for guessing their median. In 11 temperatures of decomposition, many only bounds and none on Cu or Ni, it was off by 264 K (51%; +264 K), or 135 K (26%; +84 K) with graphite, against 66 K. Those figures count as 650 °C the 2 that didn't grow below that, and the 7 that didn't decompose (1 with graphite)."], "members": [{"member": "Co(CH2CHCH2)(CO)3", "note": "Perhaps lower in rev-vdW-DF2, r²SCAN+rVV10, optB88-vdW and RPBE. With no Hubbard U, rev-vdW-DF2 forms CoO from its elements with a static energy of -1.58 eV, 32% less in size than r²SCAN+rVV10's -2.33, so it may miss an oxide. The precursor's carbon has no sink in the model's main runs, so any that stays shuts the face, and limits the growth by assumption. A lack of deposition by the precursor alone, or a window's upper end, is therefore no sign that it's stable. In the other limit, if its carbon can also become graphite with no barrier, which may be too easy, the precursor alone first goes on depositing at 100 °C in rev-vdW-DF2. Only bare C atoms and chains become graphite, so any other fragments can jam the face, and delay that by over 100 K. Near or below the simulated amounts of C*, DFT's layers rebuild the face or react, so their saturation is unsure, and a real face may go on reacting.", "rev-vdW-DF2": 323.0, "r²SCAN+rVV10": 323.0, "optB88-vdW": 323.0, "RPBE": 323.0}, {"member": "Co(CO)3(NO)", "note": "None up to 923 K in rev-vdW-DF2, r²SCAN+rVV10, optB88-vdW and RPBE. In optB88-vdW it may lie at a temperature above 673 K whose equations couldn't be integrated. With no Hubbard U, rev-vdW-DF2 forms CoO from its elements with a static energy of -1.58 eV, 32% less in size than r²SCAN+rVV10's -2.33, so it may miss an oxide. At 275 to 375 °C in RPBE the deposit rises in step with the precursor's dose, though the precursor alone deposits almost nothing. That run has only the shared steps, and may crowd the precursor's own O, N or Si differently, so either result may be false. The precursor's carbon has no sink in the model's main runs, so any that stays shuts the face, and limits the growth by assumption. A lack of deposition by the precursor alone, or a window's upper end, is therefore no sign that it's stable. In the other limit, if its carbon can also become graphite with no barrier, which may be too easy, the precursor alone first goes on depositing at 225 °C in rev-vdW-DF2. Only bare C atoms and chains become graphite, so any other fragments can jam the face, and delay that by over 100 K. Near or below the simulated amounts of C*, DFT's layers rebuild the face or react, so their saturation is unsure, and a real face may go on reacting."}, {"member": "Co(EtCp)2", "note": "None up to 923 K in RPBE. Perhaps lower in rev-vdW-DF2, r²SCAN+rVV10 and optB88-vdW. The precursor's carbon has no sink in the model's main runs, so any that stays shuts the face, and limits the growth by assumption. A lack of deposition by the precursor alone, or a window's upper end, is therefore no sign that it's stable. In the other limit, if its carbon can also become graphite with no barrier, which may be too easy, the precursor alone first goes on depositing at 200 °C in rev-vdW-DF2. Only bare C atoms and chains become graphite, so any other fragments can jam the face, and delay that by over 100 K. Near or below the simulated amounts of C*, DFT's layers rebuild the face or react, so their saturation is unsure, and a real face may go on reacting.", "rev-vdW-DF2": 323.0, "r²SCAN+rVV10": 323.0, "optB88-vdW": 323.0}, {"member": "Co(Me-amd)2", "note": "None up to 923 K in RPBE. Perhaps lower in rev-vdW-DF2, r²SCAN+rVV10 and optB88-vdW. The precursor's carbon has no sink in the model's main runs, so any that stays shuts the face, and limits the growth by assumption. A lack of deposition by the precursor alone, or a window's upper end, is therefore no sign that it's stable. In the other limit, if its carbon can also become graphite with no barrier, which may be too easy, the precursor alone first goes on depositing at 250 °C in rev-vdW-DF2. Only bare C atoms and chains become graphite, so any other fragments can jam the face, and delay that by over 100 K. Each functional takes free Co(Me-amd)2 at its own lowest spin, with 1 unpaired electron in rev-vdW-DF2, but 3 in r²SCAN+rVV10. On the face they all began from rev-vdW-DF2's spin, so one that favours another may bind it too weakly, by up to several tenths of an eV. Near or below the simulated amounts of C*, DFT's layers rebuild the face or react, so their saturation is unsure, and a real face may go on reacting.", "rev-vdW-DF2": 323.0, "r²SCAN+rVV10": 323.0, "optB88-vdW": 323.0}, {"member": "Co(acac)2", "note": "None up to 923 K in RPBE. Perhaps lower in rev-vdW-DF2, r²SCAN+rVV10 and optB88-vdW. With no Hubbard U, rev-vdW-DF2 forms CoO from its elements with a static energy of -1.58 eV, 32% less in size than r²SCAN+rVV10's -2.33, so it may miss an oxide. The precursor's carbon has no sink in the model's main runs, so any that stays shuts the face, and limits the growth by assumption. A lack of deposition by the precursor alone, or a window's upper end, is therefore no sign that it's stable. In the other limit, if its carbon can also become graphite with no barrier, which may be too easy, the precursor alone first goes on depositing at 150 °C in rev-vdW-DF2. Only bare C atoms and chains become graphite, so any other fragments can jam the face, and delay that by over 100 K. Each functional takes free Co(acac)2 at its own lowest spin, with 1 unpaired electron in rev-vdW-DF2, but 3 in r²SCAN+rVV10. On the face they all began from rev-vdW-DF2's spin, so one that favours another may bind it too weakly, by up to several tenths of an eV. Near or below the simulated amounts of C*, DFT's layers rebuild the face or react, so their saturation is unsure, and a real face may go on reacting.", "rev-vdW-DF2": 323.0, "r²SCAN+rVV10": 323.0, "optB88-vdW": 323.0}, {"member": "Co(acac)3", "note": "None up to 923 K in RPBE. Perhaps lower in rev-vdW-DF2, r²SCAN+rVV10 and optB88-vdW. With no Hubbard U, rev-vdW-DF2 forms CoO from its elements with a static energy of -1.58 eV, 32% less in size than r²SCAN+rVV10's -2.33, so it may miss an oxide. As the precursor lands, a ligand already lets go of much of its hold on the metal, so its binding includes that, and its first barriers aren't those of the whole molecule. Whether a search finds such a form is partly chance, and can make similar precursors' binding differ by over 2 eV. The precursor's carbon has no sink in the model's main runs, so any that stays shuts the face, and limits the growth by assumption. A lack of deposition by the precursor alone, or a window's upper end, is therefore no sign that it's stable. In the other limit, if its carbon can also become graphite with no barrier, which may be too easy, the precursor alone first goes on depositing at 175 °C in rev-vdW-DF2. Only bare C atoms and chains become graphite, so any other fragments can jam the face, and delay that by over 100 K. Near or below the simulated amounts of C*, DFT's layers rebuild the face or react, so their saturation is unsure, and a real face may go on reacting.", "rev-vdW-DF2": 323.0, "r²SCAN+rVV10": 323.0, "optB88-vdW": 323.0}, {"member": "Co(iPr-amd)2", "note": "None up to 923 K in RPBE. Perhaps lower in rev-vdW-DF2, r²SCAN+rVV10 and optB88-vdW. As the precursor lands, a ligand already lets go of much of its hold on the metal, so its binding includes that, and its first barriers aren't those of the whole molecule. Whether a search finds such a form is partly chance, and can make similar precursors' binding differ by over 2 eV. The precursor's carbon has no sink in the model's main runs, so any that stays shuts the face, and limits the growth by assumption. A lack of deposition by the precursor alone, or a window's upper end, is therefore no sign that it's stable. In the other limit, if its carbon can also become graphite with no barrier, which may be too easy, the precursor alone first goes on depositing at 375 °C in rev-vdW-DF2. Only bare C atoms and chains become graphite, so any other fragments can jam the face, and delay that by over 100 K. Each functional takes free Co(iPr-amd)2 at its own lowest spin, with 1 unpaired electron in rev-vdW-DF2, but 3 in r²SCAN+rVV10 and 3 in RPBE. On the face they all began from rev-vdW-DF2's spin, so one that favours another may bind it too weakly, by up to several tenths of an eV. Near or below the simulated amounts of C*, DFT's layers rebuild the face or react, so their saturation is unsure, and a real face may go on reacting.", "rev-vdW-DF2": 323.0, "r²SCAN+rVV10": 323.0, "optB88-vdW": 323.0}, {"member": "Co(tmeda)Cl2", "note": "None up to 923 K in RPBE. The precursor's carbon has no sink in the model's main runs, so any that stays shuts the face, and limits the growth by assumption. A lack of deposition by the precursor alone, or a window's upper end, is therefore no sign that it's stable. In the other limit, if its carbon can also become graphite with no barrier, which may be too easy, the precursor alone still stops up to 650 °C in rev-vdW-DF2. Other residues, or fragments that don't reach bare C, can still shut the face, so that is no sign of stability either. Near or below the simulated amounts of C*, DFT's layers rebuild the face or react, so their saturation is unsure, and a real face may go on reacting.", "r²SCAN+rVV10": 498.0}, {"member": "Co2(CO)8", "note": "None up to 923 K in rev-vdW-DF2, r²SCAN+rVV10, optB88-vdW and RPBE. With no Hubbard U, rev-vdW-DF2 forms CoO from its elements with a static energy of -1.58 eV, 32% less in size than r²SCAN+rVV10's -2.33, so it may miss an oxide. The precursor's carbon has no sink in the model's main runs, so any that stays shuts the face, and limits the growth by assumption. A lack of deposition by the precursor alone, or a window's upper end, is therefore no sign that it's stable. In the other limit, if its carbon can also become graphite with no barrier, which may be too easy, the precursor alone first goes on depositing at 50 °C in rev-vdW-DF2. Only bare C atoms and chains become graphite, so any other fragments can jam the face, and delay that by over 100 K. Near or below the simulated amounts of C*, DFT's layers rebuild the face or react, so their saturation is unsure, and a real face may go on reacting."}, {"member": "CoCp(CO)2", "note": "Perhaps lower in rev-vdW-DF2, r²SCAN+rVV10 and optB88-vdW. With no Hubbard U, rev-vdW-DF2 forms CoO from its elements with a static energy of -1.58 eV, 32% less in size than r²SCAN+rVV10's -2.33, so it may miss an oxide. The precursor's carbon has no sink in the model's main runs, so any that stays shuts the face, and limits the growth by assumption. A lack of deposition by the precursor alone, or a window's upper end, is therefore no sign that it's stable. In the other limit, if its carbon can also become graphite with no barrier, which may be too easy, the precursor alone first goes on depositing at 225 °C in rev-vdW-DF2. Only bare C atoms and chains become graphite, so any other fragments can jam the face, and delay that by over 100 K. Near or below the simulated amounts of C*, DFT's layers rebuild the face or react, so their saturation is unsure, and a real face may go on reacting.", "rev-vdW-DF2": 323.0, "r²SCAN+rVV10": 323.0, "optB88-vdW": 323.0, "RPBE": 423.0}, {"member": "CoCp2", "note": "None up to 923 K in RPBE. Perhaps lower in rev-vdW-DF2, r²SCAN+rVV10 and optB88-vdW. The precursor's carbon has no sink in the model's main runs, so any that stays shuts the face, and limits the growth by assumption. A lack of deposition by the precursor alone, or a window's upper end, is therefore no sign that it's stable. In the other limit, if its carbon can also become graphite with no barrier, which may be too easy, the precursor alone first goes on depositing at 200 °C in rev-vdW-DF2. Only bare C atoms and chains become graphite, so any other fragments can jam the face, and delay that by over 100 K. Near or below the simulated amounts of C*, DFT's layers rebuild the face or react, so their saturation is unsure, and a real face may go on reacting.", "rev-vdW-DF2": 323.0, "r²SCAN+rVV10": 323.0, "optB88-vdW": 323.0}]}, {"quantity": "the lowest temperature at which the precursor by itself goes on depositing if its carbon can also become graphite with no barrier, in K", "methods_and_checks": ["Our own mean-field simulations of thermal ALD on one face of the film, every 25 °C from 50 to 650 °C, with rate constants from plane-wave DFT: rev-vdW-DF2's structures and vibrations, and each functional's single points. Doses are 10 Pa of the precursor for 2 s and 100 Pa of each co-reactant for 10 s. optB88-vdW is close kin to rev-vdW-DF2, and RPBE has no dispersion, which can give a molecule a false barrier to landing. The model has only the film's own surface and buries free carbon only where a quantity says so, so it can miss the decomposition that ends a real window. It assumes that by-products never return, so that an uphill cycle can run, that a dose of Si or B limits itself, and that just one layer of a compound film can react in a cycle, and mixes freely. It also assumes that H and a co-reactant's own species don't crowd the precursor's, though in DFT's layers they do. Many windows rest on that, so a note gives rev-vdW-DF2's value with shared crowding where it differs. Each cycle has its own list of steps, whose choice can change a carbon-bearing precursor's growth hundreds of times, and decide whether there is any. A full layer can jam, since a step's products need their whole size in it, which can give a false lack of growth. Growth can be very sensitive to those sizes: making one residue 7% smaller cut one cycle's a hundredfold, and giving fragments that differ only in H their own sizes, in place of one, moved some onsets by over 200 K, in several functionals alike. Growth counts as the film's where it's near its composition, the precursor doesn't go on depositing with its residues, and no one foreign solid stays favoured, with over one atom a nm² of its foreign elements on the face, through all the doses (in unlimited growth, the precursor's) of the last cycle, or of most of the last ones where they swing. One usually is after some dose, so a real film may be impure. Growth doesn't count as self-limited where a longer dose of the precursor, or of a co-reactant with Al or Zn, was found to raise the deposit steeply, to several layers. All four functionals put every checked deposition from a halide, a carbonyl or RuO4 too far uphill, by about half of its enthalpy's mean size, so a lack of growth, or etching, may be false even where they agree. This model missed our pass mark against published processes (70% of each outcome right, and temperatures within 50 K, better than guessing their median and 75% in order). So did an earlier version, whose cases guided its changes. It ran at its own doses, on flat faces, and is fitted to no case, but wasn't built blind to any. Growth counted, self-limited or not, at any temperature that the paper tried, unless one foreign solid stayed favoured. The figures are rev-vdW-DF2's. Its new cases are too few for a pass. Of 6 processes that grew the metal, it grew it in 3, but all of those are just old cases with one more dose. In 6 that grew an oxide or a nitride, it grew no metal, but nothing else either. For 7 precursors, its temperatures of decomposition were a mean 219 K from the published ones (42% of the absolute temperature; +162 K with its sign), or 120 K (23%; +40 K) if their carbon can become graphite, against 85 K for guessing their median. Many of the published ones are only upper bounds, and one is disputed. On the old cases, which are no test of the changes, it grew the metal in 19 of the 24 that did (RPBE in 4, and rev-vdW-DF2 in 2 if every adsorbate crowds every other), and wrongly in 3 of the 11 that didn't. It was off by 78 K (16%; +58 K) in 18 lowest reported temperatures of growth, against 47 K for guessing, and by 267 K (50%; +255 K) in 8 of decomposition, or 126 K (24%; +37 K) with graphite, against 86 K. Temperatures outside 50 to 650 °C count as those ends, and without graphite 9 of the 15 precursors didn't decompose below 650 °C. Most of the processes that grew the metal burn the ligands of Ru, Rh or Ir, and none confirms the model's growth from a chloride, or of a silicide or an aluminide. The model also missed our pass mark on published processes for Co, Cu, Ni, Pt, W and four nitrides, with no silicide or aluminide among them. They were listed beforehand, but the model was then changed after runs on closely related cycles, and a few weren't calculated. In rev-vdW-DF2 it grew the metal in 13 of 15 that did (7 if every adsorbate crowds every other, and 4 in RPBE), though two of those were only a Cu precursor's own decomposition. The count stayed at 13 until more of nitrogen's steps were added, which made it 14, but that came after these results had been seen, so the gain is no test. It grew the metal in just 2 of 12 more that had been set aside as poorer tests. It grew a conducting nitride in 2 of 10 that did, and only from 450 °C. Of 28 that gave an oxide, another nitride or nothing, it wrongly grew the conductor in 11 (4 with that crowding), and nothing in 14. With O₂ or O₃ as the only co-reactant, all 12 processes of Co, Cu, Ni and W really gave oxides, but it gave the metal in 7. It was off by a mean 122 K (23% of the absolute temperature; +89 K with its sign) in 11 lowest reported temperatures of growth, most of all on the nitrides, against 79 K for guessing their median. In 11 temperatures of decomposition, many only bounds and none on Cu or Ni, it was off by 264 K (51%; +264 K), or 135 K (26%; +84 K) with graphite, against 66 K. Those figures count as 650 °C the 2 that didn't grow below that, and the 7 that didn't decompose (1 with graphite)."], "members": [{"member": "Co(CH2CHCH2)(CO)3", "note": "With shared crowding, 423 K. With no Hubbard U, rev-vdW-DF2 forms CoO from its elements with a static energy of -1.58 eV, 32% less in size than r²SCAN+rVV10's -2.33, so it may miss an oxide. The precursor's carbon has no sink in the model's main runs, so any that stays shuts the face, and limits the growth by assumption. A lack of deposition by the precursor alone, or a window's upper end, is therefore no sign that it's stable. In the other limit, if its carbon can also become graphite with no barrier, which may be too easy, the precursor alone first goes on depositing at 100 °C in rev-vdW-DF2. Only bare C atoms and chains become graphite, so any other fragments can jam the face, and delay that by over 100 K. Near or below the simulated amounts of C*, DFT's layers rebuild the face or react, so their saturation is unsure, and a real face may go on reacting.", "rev-vdW-DF2": 373.0, "r²SCAN+rVV10": 423.0, "optB88-vdW": 398.0, "RPBE": 423.0}, {"member": "Co(CO)3(NO)", "note": "No temperature can be given in RPBE. With no Hubbard U, rev-vdW-DF2 forms CoO from its elements with a static energy of -1.58 eV, 32% less in size than r²SCAN+rVV10's -2.33, so it may miss an oxide. At 275 to 375 °C in RPBE the deposit rises in step with the precursor's dose, though the precursor alone deposits almost nothing. That run has only the shared steps, and may crowd the precursor's own O, N or Si differently, so either result may be false. The precursor's carbon has no sink in the model's main runs, so any that stays shuts the face, and limits the growth by assumption. A lack of deposition by the precursor alone, or a window's upper end, is therefore no sign that it's stable. In the other limit, if its carbon can also become graphite with no barrier, which may be too easy, the precursor alone first goes on depositing at 225 °C in rev-vdW-DF2. Only bare C atoms and chains become graphite, so any other fragments can jam the face, and delay that by over 100 K. Near or below the simulated amounts of C*, DFT's layers rebuild the face or react, so their saturation is unsure, and a real face may go on reacting.", "rev-vdW-DF2": 498.0, "r²SCAN+rVV10": 448.0, "optB88-vdW": 498.0}, {"member": "Co(EtCp)2", "note": "No temperature can be given in RPBE. With shared crowding, 498 K. The precursor's carbon has no sink in the model's main runs, so any that stays shuts the face, and limits the growth by assumption. A lack of deposition by the precursor alone, or a window's upper end, is therefore no sign that it's stable. In the other limit, if its carbon can also become graphite with no barrier, which may be too easy, the precursor alone first goes on depositing at 200 °C in rev-vdW-DF2. Only bare C atoms and chains become graphite, so any other fragments can jam the face, and delay that by over 100 K. Near or below the simulated amounts of C*, DFT's layers rebuild the face or react, so their saturation is unsure, and a real face may go on reacting."}, {"member": "Co(Me-amd)2", "note": "No temperature can be given in RPBE. The precursor's carbon has no sink in the model's main runs, so any that stays shuts the face, and limits the growth by assumption. A lack of deposition by the precursor alone, or a window's upper end, is therefore no sign that it's stable. In the other limit, if its carbon can also become graphite with no barrier, which may be too easy, the precursor alone first goes on depositing at 250 °C in rev-vdW-DF2. Only bare C atoms and chains become graphite, so any other fragments can jam the face, and delay that by over 100 K. Each functional takes free Co(Me-amd)2 at its own lowest spin, with 1 unpaired electron in rev-vdW-DF2, but 3 in r²SCAN+rVV10. On the face they all began from rev-vdW-DF2's spin, so one that favours another may bind it too weakly, by up to several tenths of an eV. Near or below the simulated amounts of C*, DFT's layers rebuild the face or react, so their saturation is unsure, and a real face may go on reacting.", "rev-vdW-DF2": 523.0, "r²SCAN+rVV10": 573.0, "optB88-vdW": 548.0}, {"member": "Co(acac)2", "note": "No temperature can be given in RPBE. With no Hubbard U, rev-vdW-DF2 forms CoO from its elements with a static energy of -1.58 eV, 32% less in size than r²SCAN+rVV10's -2.33, so it may miss an oxide. The precursor's carbon has no sink in the model's main runs, so any that stays shuts the face, and limits the growth by assumption. A lack of deposition by the precursor alone, or a window's upper end, is therefore no sign that it's stable. In the other limit, if its carbon can also become graphite with no barrier, which may be too easy, the precursor alone first goes on depositing at 150 °C in rev-vdW-DF2. Only bare C atoms and chains become graphite, so any other fragments can jam the face, and delay that by over 100 K. Each functional takes free Co(acac)2 at its own lowest spin, with 1 unpaired electron in rev-vdW-DF2, but 3 in r²SCAN+rVV10. On the face they all began from rev-vdW-DF2's spin, so one that favours another may bind it too weakly, by up to several tenths of an eV. Near or below the simulated amounts of C*, DFT's layers rebuild the face or react, so their saturation is unsure, and a real face may go on reacting.", "rev-vdW-DF2": 423.0, "optB88-vdW": 423.0}, {"member": "Co(acac)3", "note": "No temperature can be given in RPBE. With no Hubbard U, rev-vdW-DF2 forms CoO from its elements with a static energy of -1.58 eV, 32% less in size than r²SCAN+rVV10's -2.33, so it may miss an oxide. As the precursor lands, a ligand already lets go of much of its hold on the metal, so its binding includes that, and its first barriers aren't those of the whole molecule. Whether a search finds such a form is partly chance, and can make similar precursors' binding differ by over 2 eV. The precursor's carbon has no sink in the model's main runs, so any that stays shuts the face, and limits the growth by assumption. A lack of deposition by the precursor alone, or a window's upper end, is therefore no sign that it's stable. In the other limit, if its carbon can also become graphite with no barrier, which may be too easy, the precursor alone first goes on depositing at 175 °C in rev-vdW-DF2. Only bare C atoms and chains become graphite, so any other fragments can jam the face, and delay that by over 100 K. Near or below the simulated amounts of C*, DFT's layers rebuild the face or react, so their saturation is unsure, and a real face may go on reacting.", "rev-vdW-DF2": 448.0, "optB88-vdW": 423.0}, {"member": "Co(iPr-amd)2", "note": "No temperature can be given in RPBE. As the precursor lands, a ligand already lets go of much of its hold on the metal, so its binding includes that, and its first barriers aren't those of the whole molecule. Whether a search finds such a form is partly chance, and can make similar precursors' binding differ by over 2 eV. The precursor's carbon has no sink in the model's main runs, so any that stays shuts the face, and limits the growth by assumption. A lack of deposition by the precursor alone, or a window's upper end, is therefore no sign that it's stable. In the other limit, if its carbon can also become graphite with no barrier, which may be too easy, the precursor alone first goes on depositing at 375 °C in rev-vdW-DF2. Only bare C atoms and chains become graphite, so any other fragments can jam the face, and delay that by over 100 K. Each functional takes free Co(iPr-amd)2 at its own lowest spin, with 1 unpaired electron in rev-vdW-DF2, but 3 in r²SCAN+rVV10 and 3 in RPBE. On the face they all began from rev-vdW-DF2's spin, so one that favours another may bind it too weakly, by up to several tenths of an eV. Near or below the simulated amounts of C*, DFT's layers rebuild the face or react, so their saturation is unsure, and a real face may go on reacting.", "rev-vdW-DF2": 648.0, "optB88-vdW": 648.0}, {"member": "Co(tmeda)Cl2", "note": "No temperature can be given in rev-vdW-DF2, r²SCAN+rVV10, optB88-vdW and RPBE. The precursor's carbon has no sink in the model's main runs, so any that stays shuts the face, and limits the growth by assumption. A lack of deposition by the precursor alone, or a window's upper end, is therefore no sign that it's stable. In the other limit, if its carbon can also become graphite with no barrier, which may be too easy, the precursor alone still stops up to 650 °C in rev-vdW-DF2. Other residues, or fragments that don't reach bare C, can still shut the face, so that is no sign of stability either. Near or below the simulated amounts of C*, DFT's layers rebuild the face or react, so their saturation is unsure, and a real face may go on reacting."}, {"member": "Co2(CO)8", "note": "Perhaps lower in rev-vdW-DF2, r²SCAN+rVV10, optB88-vdW and RPBE. With no Hubbard U, rev-vdW-DF2 forms CoO from its elements with a static energy of -1.58 eV, 32% less in size than r²SCAN+rVV10's -2.33, so it may miss an oxide. The precursor's carbon has no sink in the model's main runs, so any that stays shuts the face, and limits the growth by assumption. A lack of deposition by the precursor alone, or a window's upper end, is therefore no sign that it's stable. In the other limit, if its carbon can also become graphite with no barrier, which may be too easy, the precursor alone first goes on depositing at 50 °C in rev-vdW-DF2. Only bare C atoms and chains become graphite, so any other fragments can jam the face, and delay that by over 100 K. Near or below the simulated amounts of C*, DFT's layers rebuild the face or react, so their saturation is unsure, and a real face may go on reacting.", "rev-vdW-DF2": 323.0, "r²SCAN+rVV10": 323.0, "optB88-vdW": 323.0, "RPBE": 323.0}, {"member": "CoCp(CO)2", "note": "With shared crowding, 523 K. With no Hubbard U, rev-vdW-DF2 forms CoO from its elements with a static energy of -1.58 eV, 32% less in size than r²SCAN+rVV10's -2.33, so it may miss an oxide. The precursor's carbon has no sink in the model's main runs, so any that stays shuts the face, and limits the growth by assumption. A lack of deposition by the precursor alone, or a window's upper end, is therefore no sign that it's stable. In the other limit, if its carbon can also become graphite with no barrier, which may be too easy, the precursor alone first goes on depositing at 225 °C in rev-vdW-DF2. Only bare C atoms and chains become graphite, so any other fragments can jam the face, and delay that by over 100 K. Near or below the simulated amounts of C*, DFT's layers rebuild the face or react, so their saturation is unsure, and a real face may go on reacting.", "rev-vdW-DF2": 498.0, "r²SCAN+rVV10": 548.0, "optB88-vdW": 548.0, "RPBE": 548.0}, {"member": "CoCp2", "note": "No temperature can be given in RPBE. With shared crowding, 498 K. The precursor's carbon has no sink in the model's main runs, so any that stays shuts the face, and limits the growth by assumption. A lack of deposition by the precursor alone, or a window's upper end, is therefore no sign that it's stable. In the other limit, if its carbon can also become graphite with no barrier, which may be too easy, the precursor alone first goes on depositing at 200 °C in rev-vdW-DF2. Only bare C atoms and chains become graphite, so any other fragments can jam the face, and delay that by over 100 K. Near or below the simulated amounts of C*, DFT's layers rebuild the face or react, so their saturation is unsure, and a real face may go on reacting.", "r²SCAN+rVV10": 523.0, "optB88-vdW": 523.0}]}, {"quantity": "the width of the film's window of self-limited growth up to 400 °C, in K (25 for each temperature in it)", "methods_and_checks": ["Our own mean-field simulations of thermal ALD on one face of the film, every 25 °C from 50 to 650 °C, with rate constants from plane-wave DFT: rev-vdW-DF2's structures and vibrations, and each functional's single points. Doses are 10 Pa of the precursor for 2 s and 100 Pa of each co-reactant for 10 s. optB88-vdW is close kin to rev-vdW-DF2, and RPBE has no dispersion, which can give a molecule a false barrier to landing. The model has only the film's own surface and buries free carbon only where a quantity says so, so it can miss the decomposition that ends a real window. It assumes that by-products never return, so that an uphill cycle can run, that a dose of Si or B limits itself, and that just one layer of a compound film can react in a cycle, and mixes freely. It also assumes that H and a co-reactant's own species don't crowd the precursor's, though in DFT's layers they do. Many windows rest on that, so a note gives rev-vdW-DF2's value with shared crowding where it differs. Each cycle has its own list of steps, whose choice can change a carbon-bearing precursor's growth hundreds of times, and decide whether there is any. A full layer can jam, since a step's products need their whole size in it, which can give a false lack of growth. Growth can be very sensitive to those sizes: making one residue 7% smaller cut one cycle's a hundredfold, and giving fragments that differ only in H their own sizes, in place of one, moved some onsets by over 200 K, in several functionals alike. Growth counts as the film's where it's near its composition, the precursor doesn't go on depositing with its residues, and no one foreign solid stays favoured, with over one atom a nm² of its foreign elements on the face, through all the doses (in unlimited growth, the precursor's) of the last cycle, or of most of the last ones where they swing. One usually is after some dose, so a real film may be impure. Growth doesn't count as self-limited where a longer dose of the precursor, or of a co-reactant with Al or Zn, was found to raise the deposit steeply, to several layers. All four functionals put every checked deposition from a halide, a carbonyl or RuO4 too far uphill, by about half of its enthalpy's mean size, so a lack of growth, or etching, may be false even where they agree. This model missed our pass mark against published processes (70% of each outcome right, and temperatures within 50 K, better than guessing their median and 75% in order). So did an earlier version, whose cases guided its changes. It ran at its own doses, on flat faces, and is fitted to no case, but wasn't built blind to any. Growth counted, self-limited or not, at any temperature that the paper tried, unless one foreign solid stayed favoured. The figures are rev-vdW-DF2's. Its new cases are too few for a pass. Of 6 processes that grew the metal, it grew it in 3, but all of those are just old cases with one more dose. In 6 that grew an oxide or a nitride, it grew no metal, but nothing else either. For 7 precursors, its temperatures of decomposition were a mean 219 K from the published ones (42% of the absolute temperature; +162 K with its sign), or 120 K (23%; +40 K) if their carbon can become graphite, against 85 K for guessing their median. Many of the published ones are only upper bounds, and one is disputed. On the old cases, which are no test of the changes, it grew the metal in 19 of the 24 that did (RPBE in 4, and rev-vdW-DF2 in 2 if every adsorbate crowds every other), and wrongly in 3 of the 11 that didn't. It was off by 78 K (16%; +58 K) in 18 lowest reported temperatures of growth, against 47 K for guessing, and by 267 K (50%; +255 K) in 8 of decomposition, or 126 K (24%; +37 K) with graphite, against 86 K. Temperatures outside 50 to 650 °C count as those ends, and without graphite 9 of the 15 precursors didn't decompose below 650 °C. Most of the processes that grew the metal burn the ligands of Ru, Rh or Ir, and none confirms the model's growth from a chloride, or of a silicide or an aluminide. The model also missed our pass mark on published processes for Co, Cu, Ni, Pt, W and four nitrides, with no silicide or aluminide among them. They were listed beforehand, but the model was then changed after runs on closely related cycles, and a few weren't calculated. In rev-vdW-DF2 it grew the metal in 13 of 15 that did (7 if every adsorbate crowds every other, and 4 in RPBE), though two of those were only a Cu precursor's own decomposition. The count stayed at 13 until more of nitrogen's steps were added, which made it 14, but that came after these results had been seen, so the gain is no test. It grew the metal in just 2 of 12 more that had been set aside as poorer tests. It grew a conducting nitride in 2 of 10 that did, and only from 450 °C. Of 28 that gave an oxide, another nitride or nothing, it wrongly grew the conductor in 11 (4 with that crowding), and nothing in 14. With O₂ or O₃ as the only co-reactant, all 12 processes of Co, Cu, Ni and W really gave oxides, but it gave the metal in 7. It was off by a mean 122 K (23% of the absolute temperature; +89 K with its sign) in 11 lowest reported temperatures of growth, most of all on the nitrides, against 79 K for guessing their median. In 11 temperatures of decomposition, many only bounds and none on Cu or Ni, it was off by 264 K (51%; +264 K), or 135 K (26%; +84 K) with graphite, against 66 K. Those figures count as 650 °C the 2 that didn't grow below that, and the 7 that didn't decompose (1 with graphite)."], "members": [{"member": "Co(CH2CHCH2)(CO)3", "note": "With no Hubbard U, rev-vdW-DF2 forms CoO from its elements with a static energy of -1.58 eV, 32% less in size than r²SCAN+rVV10's -2.33, so it may miss an oxide. The precursor's carbon has no sink in the model's main runs, so any that stays shuts the face, and limits the growth by assumption. A lack of deposition by the precursor alone, or a window's upper end, is therefore no sign that it's stable. In the other limit, if its carbon can also become graphite with no barrier, which may be too easy, the precursor alone first goes on depositing at 100 °C in rev-vdW-DF2. Only bare C atoms and chains become graphite, so any other fragments can jam the face, and delay that by over 100 K. Near or below the simulated amounts of C*, DFT's layers rebuild the face or react, so their saturation is unsure, and a real face may go on reacting.", "rev-vdW-DF2": 0.0, "r²SCAN+rVV10": 0.0, "optB88-vdW": 0.0, "RPBE": 75.0}, {"member": "Co(CO)3(NO)", "note": "With no Hubbard U, rev-vdW-DF2 forms CoO from its elements with a static energy of -1.58 eV, 32% less in size than r²SCAN+rVV10's -2.33, so it may miss an oxide. At 275 to 375 °C in RPBE the deposit rises in step with the precursor's dose, though the precursor alone deposits almost nothing. That run has only the shared steps, and may crowd the precursor's own O, N or Si differently, so either result may be false. The precursor's carbon has no sink in the model's main runs, so any that stays shuts the face, and limits the growth by assumption. A lack of deposition by the precursor alone, or a window's upper end, is therefore no sign that it's stable. In the other limit, if its carbon can also become graphite with no barrier, which may be too easy, the precursor alone first goes on depositing at 225 °C in rev-vdW-DF2. Only bare C atoms and chains become graphite, so any other fragments can jam the face, and delay that by over 100 K. Near or below the simulated amounts of C*, DFT's layers rebuild the face or react, so their saturation is unsure, and a real face may go on reacting.", "rev-vdW-DF2": 0.0, "r²SCAN+rVV10": 0.0, "optB88-vdW": 0.0, "RPBE": 0.0}, {"member": "Co(EtCp)2", "note": "With no Hubbard U, rev-vdW-DF2 forms CoO from its elements with a static energy of -1.58 eV, 32% less in size than r²SCAN+rVV10's -2.33, so it may miss an oxide. The precursor's carbon has no sink in the model's main runs, so any that stays shuts the face, and limits the growth by assumption. A lack of deposition by the precursor alone, or a window's upper end, is therefore no sign that it's stable. In the other limit, if its carbon can also become graphite with no barrier, which may be too easy, the precursor alone first goes on depositing at 200 °C in rev-vdW-DF2. Only bare C atoms and chains become graphite, so any other fragments can jam the face, and delay that by over 100 K. Near or below the simulated amounts of C*, DFT's layers rebuild the face or react, so their saturation is unsure, and a real face may go on reacting.", "rev-vdW-DF2": 0.0, "r²SCAN+rVV10": 0.0, "optB88-vdW": 0.0, "RPBE": 0.0}, {"member": "Co(Me-amd)2", "note": "With no Hubbard U, rev-vdW-DF2 forms CoO from its elements with a static energy of -1.58 eV, 32% less in size than r²SCAN+rVV10's -2.33, so it may miss an oxide. The precursor's carbon has no sink in the model's main runs, so any that stays shuts the face, and limits the growth by assumption. A lack of deposition by the precursor alone, or a window's upper end, is therefore no sign that it's stable. In the other limit, if its carbon can also become graphite with no barrier, which may be too easy, the precursor alone first goes on depositing at 250 °C in rev-vdW-DF2. Only bare C atoms and chains become graphite, so any other fragments can jam the face, and delay that by over 100 K. Each functional takes free Co(Me-amd)2 at its own lowest spin, with 1 unpaired electron in rev-vdW-DF2, but 3 in r²SCAN+rVV10. On the face they all began from rev-vdW-DF2's spin, so one that favours another may bind it too weakly, by up to several tenths of an eV. Near or below the simulated amounts of C*, DFT's layers rebuild the face or react, so their saturation is unsure, and a real face may go on reacting.", "rev-vdW-DF2": 0.0, "r²SCAN+rVV10": 0.0, "optB88-vdW": 0.0, "RPBE": 0.0}, {"member": "Co(acac)2", "note": "With no Hubbard U, rev-vdW-DF2 forms CoO from its elements with a static energy of -1.58 eV, 32% less in size than r²SCAN+rVV10's -2.33, so it may miss an oxide. The precursor's carbon has no sink in the model's main runs, so any that stays shuts the face, and limits the growth by assumption. A lack of deposition by the precursor alone, or a window's upper end, is therefore no sign that it's stable. In the other limit, if its carbon can also become graphite with no barrier, which may be too easy, the precursor alone first goes on depositing at 150 °C in rev-vdW-DF2. Only bare C atoms and chains become graphite, so any other fragments can jam the face, and delay that by over 100 K. Each functional takes free Co(acac)2 at its own lowest spin, with 1 unpaired electron in rev-vdW-DF2, but 3 in r²SCAN+rVV10. On the face they all began from rev-vdW-DF2's spin, so one that favours another may bind it too weakly, by up to several tenths of an eV. Near or below the simulated amounts of C*, DFT's layers rebuild the face or react, so their saturation is unsure, and a real face may go on reacting.", "rev-vdW-DF2": 0.0, "r²SCAN+rVV10": 0.0, "optB88-vdW": 0.0, "RPBE": 0.0}, {"member": "Co(acac)3", "note": "With no Hubbard U, rev-vdW-DF2 forms CoO from its elements with a static energy of -1.58 eV, 32% less in size than r²SCAN+rVV10's -2.33, so it may miss an oxide. As the precursor lands, a ligand already lets go of much of its hold on the metal, so its binding includes that, and its first barriers aren't those of the whole molecule. Whether a search finds such a form is partly chance, and can make similar precursors' binding differ by over 2 eV. The precursor's carbon has no sink in the model's main runs, so any that stays shuts the face, and limits the growth by assumption. A lack of deposition by the precursor alone, or a window's upper end, is therefore no sign that it's stable. In the other limit, if its carbon can also become graphite with no barrier, which may be too easy, the precursor alone first goes on depositing at 175 °C in rev-vdW-DF2. Only bare C atoms and chains become graphite, so any other fragments can jam the face, and delay that by over 100 K. Near or below the simulated amounts of C*, DFT's layers rebuild the face or react, so their saturation is unsure, and a real face may go on reacting.", "rev-vdW-DF2": 0.0, "r²SCAN+rVV10": 0.0, "optB88-vdW": 0.0, "RPBE": 0.0}, {"member": "Co(iPr-amd)2", "note": "With no Hubbard U, rev-vdW-DF2 forms CoO from its elements with a static energy of -1.58 eV, 32% less in size than r²SCAN+rVV10's -2.33, so it may miss an oxide. As the precursor lands, a ligand already lets go of much of its hold on the metal, so its binding includes that, and its first barriers aren't those of the whole molecule. Whether a search finds such a form is partly chance, and can make similar precursors' binding differ by over 2 eV. The precursor's carbon has no sink in the model's main runs, so any that stays shuts the face, and limits the growth by assumption. A lack of deposition by the precursor alone, or a window's upper end, is therefore no sign that it's stable. In the other limit, if its carbon can also become graphite with no barrier, which may be too easy, the precursor alone first goes on depositing at 375 °C in rev-vdW-DF2. Only bare C atoms and chains become graphite, so any other fragments can jam the face, and delay that by over 100 K. Each functional takes free Co(iPr-amd)2 at its own lowest spin, with 1 unpaired electron in rev-vdW-DF2, but 3 in r²SCAN+rVV10 and 3 in RPBE. On the face they all began from rev-vdW-DF2's spin, so one that favours another may bind it too weakly, by up to several tenths of an eV. Near or below the simulated amounts of C*, DFT's layers rebuild the face or react, so their saturation is unsure, and a real face may go on reacting.", "rev-vdW-DF2": 0.0, "r²SCAN+rVV10": 0.0, "optB88-vdW": 0.0, "RPBE": 0.0}, {"member": "Co(tmeda)Cl2", "note": "With no Hubbard U, rev-vdW-DF2 forms CoO from its elements with a static energy of -1.58 eV, 32% less in size than r²SCAN+rVV10's -2.33, so it may miss an oxide. The precursor's carbon has no sink in the model's main runs, so any that stays shuts the face, and limits the growth by assumption. A lack of deposition by the precursor alone, or a window's upper end, is therefore no sign that it's stable. In the other limit, if its carbon can also become graphite with no barrier, which may be too easy, the precursor alone still stops up to 650 °C in rev-vdW-DF2. Other residues, or fragments that don't reach bare C, can still shut the face, so that is no sign of stability either. Near or below the simulated amounts of C*, DFT's layers rebuild the face or react, so their saturation is unsure, and a real face may go on reacting.", "rev-vdW-DF2": 0.0, "r²SCAN+rVV10": 0.0, "optB88-vdW": 0.0, "RPBE": 0.0}, {"member": "Co2(CO)8", "note": "With no Hubbard U, rev-vdW-DF2 forms CoO from its elements with a static energy of -1.58 eV, 32% less in size than r²SCAN+rVV10's -2.33, so it may miss an oxide. The precursor's carbon has no sink in the model's main runs, so any that stays shuts the face, and limits the growth by assumption. A lack of deposition by the precursor alone, or a window's upper end, is therefore no sign that it's stable. In the other limit, if its carbon can also become graphite with no barrier, which may be too easy, the precursor alone first goes on depositing at 50 °C in rev-vdW-DF2. Only bare C atoms and chains become graphite, so any other fragments can jam the face, and delay that by over 100 K. Near or below the simulated amounts of C*, DFT's layers rebuild the face or react, so their saturation is unsure, and a real face may go on reacting.", "rev-vdW-DF2": 0.0, "r²SCAN+rVV10": 0.0, "optB88-vdW": 0.0, "RPBE": 0.0}, {"member": "CoCl2", "note": "For this halide the functionals may err downhill. rev-vdW-DF2's enthalpy of 1/2 [CoCl2]2(g) → Co(s) + Cl2(g) at 25 °C is 0.99 eV, 40% under ωB97M-V's 1.66 (which uses the metal's measured sublimation), and optB88-vdW's is near it. So their growth, above all by the precursor alone, may be false or begin too cold. With no Hubbard U, rev-vdW-DF2 forms CoO from its elements with a static energy of -1.58 eV, 32% less in size than r²SCAN+rVV10's -2.33, so it may miss an oxide. In rev-vdW-DF2 CoCl2's dose is over 10,000 times its vapour pressure at 50 to 225 °C, so it would probably just condense there. The model doesn't let it, so any growth there may be false. Near or below the simulated amounts of C*, DFT's layers rebuild the face or react, so their saturation is unsure, and a real face may go on reacting.", "rev-vdW-DF2": 0.0, "r²SCAN+rVV10": 0.0, "optB88-vdW": 0.0, "RPBE": 0.0}, {"member": "CoCp(CO)2", "note": "With no Hubbard U, rev-vdW-DF2 forms CoO from its elements with a static energy of -1.58 eV, 32% less in size than r²SCAN+rVV10's -2.33, so it may miss an oxide. The precursor's carbon has no sink in the model's main runs, so any that stays shuts the face, and limits the growth by assumption. A lack of deposition by the precursor alone, or a window's upper end, is therefore no sign that it's stable. In the other limit, if its carbon can also become graphite with no barrier, which may be too easy, the precursor alone first goes on depositing at 225 °C in rev-vdW-DF2. Only bare C atoms and chains become graphite, so any other fragments can jam the face, and delay that by over 100 K. Near or below the simulated amounts of C*, DFT's layers rebuild the face or react, so their saturation is unsure, and a real face may go on reacting.", "rev-vdW-DF2": 0.0, "r²SCAN+rVV10": 0.0, "optB88-vdW": 0.0, "RPBE": 0.0}, {"member": "CoCp2", "note": "With no Hubbard U, rev-vdW-DF2 forms CoO from its elements with a static energy of -1.58 eV, 32% less in size than r²SCAN+rVV10's -2.33, so it may miss an oxide. The precursor's carbon has no sink in the model's main runs, so any that stays shuts the face, and limits the growth by assumption. A lack of deposition by the precursor alone, or a window's upper end, is therefore no sign that it's stable. In the other limit, if its carbon can also become graphite with no barrier, which may be too easy, the precursor alone first goes on depositing at 200 °C in rev-vdW-DF2. Only bare C atoms and chains become graphite, so any other fragments can jam the face, and delay that by over 100 K. Near or below the simulated amounts of C*, DFT's layers rebuild the face or react, so their saturation is unsure, and a real face may go on reacting.", "rev-vdW-DF2": 0.0, "r²SCAN+rVV10": 0.0, "optB88-vdW": 0.0, "RPBE": 0.0}, {"member": "CoH(PF3)4", "note": "With no Hubbard U, rev-vdW-DF2 forms CoO from its elements with a static energy of -1.58 eV, 32% less in size than r²SCAN+rVV10's -2.33, so it may miss an oxide. Growth counts as self-limited at 600 to 650 °C in r²SCAN+rVV10, though it's unlimited at a lower temperature. Only thresholds tell the two apart, so it may still rise in step with the dose. Near or below the simulated amounts of C*, DFT's layers rebuild the face or react, so their saturation is unsure, and a real face may go on reacting.", "rev-vdW-DF2": 0.0, "r²SCAN+rVV10": 0.0, "optB88-vdW": 0.0, "RPBE": 0.0}], "agreement": {"margin": 25.0, "all methods but RPBE": {"on_each_member's_sign": {"agree": 0, "disagree": 0, "too_close_to_tell": 13}, "on_each_pair's_order": {"agree": 0, "disagree": 0, "too_close_to_tell": 78}}, "all methods": {"on_each_member's_sign": {"agree": 0, "disagree": 0, "too_close_to_tell": 13}, "on_each_pair's_order": {"agree": 0, "disagree": 0, "too_close_to_tell": 78}}, "r²SCAN+rVV10 against rev-vdW-DF2": {"on_each_member's_sign": {"agree": 0, "disagree": 0, "too_close_to_tell": 13}, "on_each_pair's_order": {"agree": 0, "disagree": 0, "too_close_to_tell": 78}, "mean_difference": 0.0, "mean_absolute_difference_as_percent_of_the_mean_size": null, "mean_absolute_difference_in_changes_between_members_as_percent_of_their_mean_size": null}, "optB88-vdW against rev-vdW-DF2": {"on_each_member's_sign": {"agree": 0, "disagree": 0, "too_close_to_tell": 13}, "on_each_pair's_order": {"agree": 0, "disagree": 0, "too_close_to_tell": 78}, "mean_difference": 0.0, "mean_absolute_difference_as_percent_of_the_mean_size": null, "mean_absolute_difference_in_changes_between_members_as_percent_of_their_mean_size": null}, "RPBE against rev-vdW-DF2": {"on_each_member's_sign": {"agree": 0, "disagree": 0, "too_close_to_tell": 13}, "on_each_pair's_order": {"agree": 0, "disagree": 0, "too_close_to_tell": 78}, "mean_difference": 5.77, "mean_absolute_difference_as_percent_of_the_mean_size": null, "mean_absolute_difference_in_changes_between_members_as_percent_of_their_mean_size": null}}}]}